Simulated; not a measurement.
{"material": "Fm-3m Au(111) on P2/c ScNbO₄(010)", "family": "metals on semiconductors and insulators", "design": {"substrate": "ScNbO4", "film": "Au", "fit": 1}, "method": "One abrupt interface between two stoichiometric slabs in vacuum, at 0 K, with the film strained to the substrate. Indices are on the axes of each space group's standard setting. Each crystal was relaxed beforehand in r²SCAN+rVV10 in VASP. The learned potential PET-MAD ranked its faces and endings, and with D3 chose the arrangement, and but for magnetic metals and some other magnets set the film's thinning and inner displacements and each slab's far face, which DFT holds as they are. r²SCAN+rVV10 in our DFT code (PAW, 480 eV, dipole correction) relaxed up to 6 Å on each side of the interface, and the same atoms of each slab alone, for up to three pairs of endings. The values are those of the pair with the highest work of separation less the cost of its two cuts, which is the potential's less what the bare slabs gain in DFT. Band edges are those of the unstrained bulk crystals in HSE06, plus any spin–orbit shift from r²SCAN in VASP, lined up by the atoms' potentials in each slab's middle, and followed to the interface along any field there.", "check_against_measurements": {"summary": "The barriers were compared with published measurements on 249 pairs, whatever face was measured and with a pair's two barriers related by its measured gap, and were 0.45 eV off for electrons and 0.53 for holes (root mean square), with the largest misses on wide gaps. Their differences between two substrates under one metal beat predicting none, though for electrons only narrowly without the gaps of over 5 eV, but those between two metals on one substrate didn't: they were 0.44 eV off against 0.38, though 70% of those measured at 0.2 eV or more had the right sign. The works were compared with those of 62 pairs, mostly from liquid drops on ceramics or glass and then raised by 28% (the median by which the solid metals' calculated surface energies exceed their liquids' measured surface tensions), and were 0.76 J/m² too high on average, most of all on nitrides, SiC and diamond, and their differences were worse than predicting none (1.04 against 0.54 J/m²). The dipole is unchecked. Where two metals' barriers were calculated to differ by 0.65 eV or more, the measured difference was typically a third of that, so a ranking of metals is the calculation's, and may not hold in real contacts. The 25 electron barriers that were calculated at 0.6 eV or less, with 1.5 eV or more for holes, were 0.5 eV too low on average. About a fifth of the library was added after this comparison: most of its magnets, ordered alloys and semimetals, every crystal of over 24 atoms, and those with Pr, Nd or a noble gas. Eleven electron barriers with those metals, seven of them Cr's, were then 0.77 eV off, or 0.43 without Cr on BN, which was 2.2 eV too low. Three more were stopped unfinished.", "properties": {"electron barrier": {"bar": "missed, with an error in a change of substrate of 0.63 eV, against a bar of 0.40 and 1.31 for predicting no change", "least_change_taken_as_resolved": "0.65 eV"}, "hole barrier": {"bar": "missed, with an error in a change of substrate of 0.80 eV, against a bar of 0.40 and 1.71 for predicting no change", "least_change_taken_as_resolved": "0.8 eV"}}, "failed": {"a barrier's change between two metals on one substrate": "an error of 0.44 eV, against a bar of 0.40 and 0.38 for predicting no change", "work of separation": "an error in a change of 1.04 J/m², against a bar of 0.45 and 0.54 for predicting no change"}}, "warnings": ["Nothing tests how far the two crystals would react in time, or whether this interface could be grown. Other faces, endings or oxygen contents can give very different values."], "caution": "Some of these results are doubtful; see the notes after them.", "substrate": {"formula": "ScNbO4", "space_group": "P2/c", "lattice_lengths_A": [4.818, 5.673, 5.089], "face": "(010)", "cells_in_the_ending": 1, "outer_planes_before_relaxing": "O₂, Sc at 0.4 Å, Nb at 1.2 Å, O₂ at 1.6 Å", "on_the_relaxed_bare_face": "each element's outermost atom lies at a depth of 0.0 Å for O, 0.6 Å for Sc and 1.1 Å for Nb", "hse06_gap_eV": 5.14, "r2scan_rvv10_gap_without_spin_orbit_coupling_eV": 4.0, "spin_orbit_coupling_included": true, "bare_ionisation_energy_eV": 8.05, "bare_electron_affinity_eV": 2.91}, "film": {"formula": "Au", "space_group": "Fm-3m", "lattice_lengths_A": [4.112, 4.112, 4.112], "face": "(111)", "cells_in_the_ending": 1, "outer_planes_before_relaxing": "Au, Au at 2.4 Å", "note": "The lattice lengths are the unstrained crystal's, and the bare levels the strained film's.", "bare_work_function_eV": 5.24}, "fit": "10 cells of Au(111) on 3 of ScNbO₄(010), with [1-21] along [001], in 73.5 Å² and 194 atoms; the film is strained by +1.5% and −1.1% in the plane and −0.3% along its normal", "values": {"electron_barrier_eV": 1.75, "hole_barrier_eV": 3.38, "work_of_separation_J_per_m2": 0.64, "shortest_distance_across_A": 2.51, "interface_dipole_eV": 0.57}, "standard_errors": {}, "definitions": {"electron_barrier_eV": "The substrate's conduction edge less the Fermi level.", "hole_barrier_eV": "The Fermi level less the substrate's valence edge.", "work_of_separation_J_per_m2": "The energy to part the interface into two relaxed slabs, with the film still strained.", "shortest_distance_across_A": "The shortest distance between an atom of the substrate and one of the film.", "interface_dipole_eV": "How far joining raises the film's levels against the substrate's, from where a common vacuum level puts them."}, "search": ["the learned potential PET-MAD, with D3's dispersion, relaxed 32 placings, and has a work of separation of 0.58 J/m² for this one", "ScNbO₄ ends, before relaxing and in one cell of its face, in O₂, Sc at 0.4 Å, Nb at 1.2 Å, O₂ at 1.6 Å"], "other_endings": [], "bonding": "shortest distance across 2.51 Å (Au–O, the film's atom first); contacts within 1.17 times their covalent radii and 0.7 Å of both atoms' shortest: Au–Sc 5.4 per nm² at 3.22–3.28 Å", "structure": {"cell_A": [[0.102, 5.088, 0.0], [-14.453, 0.0, 0.0], [0.0, 0.0, 48.0]], "symbols": "O O Sc Nb O O O O Nb Sc O O O O Sc Nb O O O O Nb Sc O O O O Sc Nb O O O O Nb Sc O O O O Sc Nb O O O O Nb Sc O O O O Sc Nb O O O O Nb Sc O O O O Sc Nb O O O O Nb Sc O O O O Sc Nb O O O O Nb Sc O O O O Sc Nb O O O O Nb Sc O O O O Sc Nb O O O O Nb Sc O O O O Sc Nb O O O O Nb Sc O O O O Sc Nb O O O O Nb Sc O O O O Sc Nb O O O O Nb Sc O O Au Au Au Au Au Au Au Au Au Au Au Au Au Au Au Au Au Au Au Au Au Au Au Au Au Au Au Au Au Au Au Au Au Au Au Au Au Au Au Au Au Au Au Au Au Au Au Au Au Au", "substrate_atoms": 144, "positions_from_the_learned_potential_A": [[-8.29, 4.84, 7.3], [-6.02, 2.81, 7.3], [-9.62, 1.28, 7.95], [-7.16, 3.82, 8.36], [-8.27, 2.3, 8.94], [-6.14, 0.25, 8.93], [-6.09, 2.81, 10.07], [-8.21, 4.83, 10.07], [-7.2, 1.28, 10.58], [-4.74, 3.82, 11.27], [-5.95, 0.46, 11.71], [-8.45, 2.09, 11.71], [-8.4, 4.61, 12.96], [-5.9, 3.02, 12.96], [-9.61, 1.27, 13.35], [-7.15, 3.82, 14.11], [-8.24, 2.23, 14.56], [-6.17, 0.31, 14.56], [-6.11, 2.86, 15.75], [-8.19, 4.78, 15.75], [-7.2, 1.27, 16.2], [-4.74, 3.82, 16.95], [-5.95, 0.47, 17.35], [-8.45, 2.07, 17.35], [-8.4, 4.61, 18.63], [-5.9, 3.02, 18.63], [-9.61, 1.27, 19.03], [-7.15, 3.82, 19.78], [-8.24, 2.23, 20.23], [-6.17, 0.31, 20.23], [-6.11, 2.86, 21.42], [-8.19, 4.78, 21.42], [-7.2, 1.27, 21.87], [-4.74, 3.82, 22.62], [-5.95, 0.47, 23.02], [-8.45, 2.07, 23.02], [-8.41, 4.62, 24.29], [-5.89, 3.0, 24.29], [-9.61, 1.27, 24.7], [-7.15, 3.82, 25.41], [-8.24, 2.26, 25.9], [-6.16, 0.28, 25.9], [-6.09, 2.82, 27.07], [-8.22, 4.81, 27.07], [-7.2, 1.27, 27.57], [-4.73, 3.83, 28.09], [-6.03, 0.32, 28.66], [-8.37, 2.22, 28.66], [-3.47, 4.84, 7.3], [-1.2, 2.81, 7.3], [-4.8, 1.28, 7.95], [-2.34, 3.82, 8.36], [-3.46, 2.3, 8.94], [-1.32, 0.25, 8.93], [-1.28, 2.81, 10.07], [-3.4, 4.83, 10.07], [-2.38, 1.28, 10.58], [-14.38, 3.82, 11.27], [-1.13, 0.46, 11.71], [-3.64, 2.09, 11.71], [-3.59, 4.61, 12.96], [-1.08, 3.02, 12.96], [-4.79, 1.27, 13.35], [-2.33, 3.82, 14.11], [-3.42, 2.23, 14.56], [-1.35, 0.31, 14.56], [-1.3, 2.86, 15.75], [-3.37, 4.78, 15.75], [-2.38, 1.27, 16.2], [0.08, 3.82, 16.95], [-1.13, 0.47, 17.35], [-3.64, 2.07, 17.35], [-3.59, 4.61, 18.63], [-1.08, 3.02, 18.63], [-4.79, 1.27, 19.03], [-2.33, 3.82, 19.78], [-3.42, 2.23, 20.23], [-1.35, 0.31, 20.23], [-1.3, 2.86, 21.42], [-3.37, 4.78, 21.42], [-2.38, 1.27, 21.87], [0.08, 3.82, 22.62], [-1.13, 0.47, 23.02], [-3.64, 2.07, 23.02], [-3.58, 4.63, 24.28], [-1.08, 3.02, 24.29], [-4.78, 1.28, 24.7], [-2.32, 3.84, 25.42], [-3.43, 2.3, 25.91], [-1.35, 0.33, 25.88], [-1.26, 2.87, 27.09], [-3.41, 4.85, 27.05], [-2.38, 1.31, 27.56], [-14.38, 3.82, 28.2], [-1.24, 0.34, 28.66], [-3.53, 2.27, 28.67], [-13.11, 4.84, 7.3], [-10.84, 2.81, 7.3], [0.02, 1.28, 7.95], [-11.98, 3.82, 8.36], [-13.09, 2.3, 8.94], [-10.96, 0.25, 8.93], [-10.91, 2.81, 10.07], [-13.03, 4.83, 10.07], [-12.02, 1.28, 10.58], [-9.56, 3.82, 11.27], [-10.77, 0.46, 11.71], [-13.27, 2.09, 11.71], [-13.22, 4.61, 12.96], [-10.71, 3.02, 12.96], [0.03, 1.27, 13.35], [-11.97, 3.82, 14.11], [-13.05, 2.23, 14.56], [-10.98, 0.31, 14.56], [-10.93, 2.86, 15.75], [-13.0, 4.78, 15.75], [-12.02, 1.27, 16.2], [-9.56, 3.82, 16.95], [-10.76, 0.47, 17.35], [-13.27, 2.07, 17.35], [-13.22, 4.61, 18.63], [-10.71, 3.02, 18.63], [0.03, 1.27, 19.03], [-11.97, 3.82, 19.78], [-13.05, 2.23, 20.23], [-10.98, 0.31, 20.23], [-10.93, 2.86, 21.42], [-13.0, 4.78, 21.42], [-12.02, 1.27, 21.87], [-9.56, 3.82, 22.62], [-10.76, 0.47, 23.02], [-13.27, 2.07, 23.02], [-13.23, 4.62, 24.3], [-10.72, 3.0, 24.28], [-14.42, 1.27, 24.68], [-11.97, 3.8, 25.42], [-13.05, 2.23, 25.89], [-10.98, 0.26, 25.9], [-10.9, 2.8, 27.06], [-13.05, 4.78, 27.09], [-12.03, 1.25, 27.56], [-9.56, 3.8, 28.11], [-10.87, 0.29, 28.67], [-13.15, 2.23, 28.67], [-5.02, 1.73, 40.7], [-5.06, 0.03, 38.28], [-6.49, 0.89, 35.92], [-5.03, 1.75, 33.55], [-5.09, 0.06, 31.17], [-7.91, 1.73, 40.7], [-7.95, 0.03, 38.28], [-9.38, 0.89, 35.92], [-7.93, 1.76, 33.57], [-7.98, 0.07, 31.2], [-6.41, 4.27, 40.7], [-6.45, 2.58, 38.28], [-7.88, 3.43, 35.92], [-6.43, 4.3, 33.58], [-6.48, 2.63, 31.2], [-10.8, 1.73, 40.7], [-10.84, 0.03, 38.28], [-12.27, 0.89, 35.92], [-10.82, 1.75, 33.54], [-10.87, 0.06, 31.17], [-9.3, 4.27, 40.7], [-9.34, 2.58, 38.28], [-10.77, 3.43, 35.92], [-9.33, 4.3, 33.56], [-9.37, 2.63, 31.17], [-13.69, 1.73, 40.7], [-13.73, 0.03, 38.28], [-0.71, 0.89, 35.92], [-13.71, 1.75, 33.57], [-13.77, 0.06, 31.18], [-12.19, 4.27, 40.7], [-12.23, 2.58, 38.28], [-13.67, 3.43, 35.92], [-12.21, 4.3, 33.56], [-12.27, 2.62, 31.18], [-2.13, 1.73, 40.7], [-2.16, 0.03, 38.28], [-3.6, 0.89, 35.92], [-2.15, 1.75, 33.55], [-2.19, 0.06, 31.18], [-0.63, 4.27, 40.7], [-0.67, 2.58, 38.28], [-2.1, 3.43, 35.92], [-0.65, 4.3, 33.58], [-0.7, 2.64, 31.18], [-3.52, 4.27, 40.7], [-3.56, 2.58, 38.28], [-4.99, 3.43, 35.92], [-3.54, 4.29, 33.53], [-3.59, 2.6, 31.16]], "relaxed_positions_A": [[-8.29, 4.84, 7.3], [-6.02, 2.81, 7.3], [-9.62, 1.28, 7.95], [-7.16, 3.82, 8.36], [-8.27, 2.3, 8.94], [-6.14, 0.25, 8.93], [-6.09, 2.81, 10.07], [-8.21, 4.83, 10.07], [-7.2, 1.28, 10.58], [-4.74, 3.82, 11.27], [-5.95, 0.46, 11.71], [-8.45, 2.09, 11.71], [-8.4, 4.61, 12.96], [-5.9, 3.02, 12.96], [-9.61, 1.27, 13.35], [-7.15, 3.82, 14.11], [-8.24, 2.23, 14.56], [-6.17, 0.31, 14.56], [-6.11, 2.86, 15.75], [-8.19, 4.78, 15.75], [-7.2, 1.27, 16.2], [-4.74, 3.82, 16.95], [-5.95, 0.47, 17.35], [-8.45, 2.07, 17.35], [-8.4, 4.61, 18.63], [-5.9, 3.02, 18.63], [-9.61, 1.27, 19.03], [-7.15, 3.82, 19.78], [-8.24, 2.23, 20.23], [-6.17, 0.31, 20.23], [-6.11, 2.86, 21.42], [-8.19, 4.78, 21.42], [-7.2, 1.27, 21.87], [-4.74, 3.82, 22.62], [-5.95, 0.47, 23.02], [-8.45, 2.07, 23.02], [-8.41, 4.62, 24.29], [-5.89, 3.01, 24.29], [-9.62, 1.27, 24.7], [-7.15, 3.81, 25.43], [-8.23, 2.24, 25.88], [-6.17, 0.3, 25.88], [-6.08, 2.84, 27.08], [-8.22, 4.78, 27.09], [-7.2, 1.27, 27.56], [-4.75, 3.83, 28.16], [-6.03, 0.34, 28.66], [-8.36, 2.2, 28.65], [-3.47, 4.84, 7.3], [-1.2, 2.81, 7.3], [-4.8, 1.28, 7.95], [-2.34, 3.82, 8.36], [-3.46, 2.3, 8.94], [-1.32, 0.25, 8.93], [-1.28, 2.81, 10.07], [-3.4, 4.83, 10.07], [-2.38, 1.28, 10.58], [-14.38, 3.82, 11.27], [-1.13, 0.46, 11.71], [-3.64, 2.09, 11.71], [-3.59, 4.61, 12.96], [-1.08, 3.02, 12.96], [-4.79, 1.27, 13.35], [-2.33, 3.82, 14.11], [-3.42, 2.23, 14.56], [-1.35, 0.31, 14.56], [-1.3, 2.86, 15.75], [-3.37, 4.78, 15.75], [-2.38, 1.27, 16.2], [0.08, 3.82, 16.95], [-1.13, 0.47, 17.35], [-3.64, 2.07, 17.35], [-3.59, 4.61, 18.63], [-1.08, 3.02, 18.63], [-4.79, 1.27, 19.03], [-2.33, 3.82, 19.78], [-3.42, 2.23, 20.23], [-1.35, 0.31, 20.23], [-1.3, 2.86, 21.42], [-3.37, 4.78, 21.42], [-2.38, 1.27, 21.87], [0.08, 3.82, 22.62], [-1.13, 0.47, 23.02], [-3.64, 2.07, 23.02], [-3.58, 4.63, 24.29], [-1.07, 3.02, 24.3], [-4.79, 1.28, 24.7], [-2.32, 3.84, 25.44], [-3.42, 2.27, 25.89], [-1.36, 0.33, 25.88], [-1.25, 2.88, 27.11], [-3.41, 4.81, 27.08], [-2.38, 1.3, 27.56], [-14.38, 3.82, 28.26], [-1.25, 0.35, 28.67], [-3.54, 2.24, 28.67], [-13.11, 4.84, 7.3], [-10.84, 2.81, 7.3], [0.02, 1.28, 7.95], [-11.98, 3.82, 8.36], [-13.09, 2.3, 8.94], [-10.96, 0.25, 8.93], [-10.91, 2.81, 10.07], [-13.03, 4.83, 10.07], [-12.02, 1.28, 10.58], [-9.56, 3.82, 11.27], [-10.77, 0.46, 11.71], [-13.27, 2.09, 11.71], [-13.22, 4.61, 12.96], [-10.71, 3.02, 12.96], [0.03, 1.27, 13.35], [-11.97, 3.82, 14.11], [-13.05, 2.23, 14.56], [-10.98, 0.31, 14.56], [-10.93, 2.86, 15.75], [-13.0, 4.78, 15.75], [-12.02, 1.27, 16.2], [-9.56, 3.82, 16.95], [-10.76, 0.47, 17.35], [-13.27, 2.07, 17.35], [-13.22, 4.61, 18.63], [-10.71, 3.02, 18.63], [0.03, 1.27, 19.03], [-11.97, 3.82, 19.78], [-13.05, 2.23, 20.23], [-10.98, 0.31, 20.23], [-10.93, 2.86, 21.42], [-13.0, 4.78, 21.42], [-12.02, 1.27, 21.87], [-9.56, 3.82, 22.62], [-10.76, 0.47, 23.02], [-13.27, 2.07, 23.02], [-13.22, 4.61, 24.3], [-10.72, 3.01, 24.3], [-14.43, 1.27, 24.7], [-11.97, 3.8, 25.44], [-13.04, 2.22, 25.89], [-10.99, 0.29, 25.89], [-10.89, 2.83, 27.09], [-13.05, 4.77, 27.12], [-12.02, 1.25, 27.56], [-9.56, 3.81, 28.18], [-10.86, 0.32, 28.68], [-13.15, 2.21, 28.67], [-5.0, 1.74, 40.67], [-5.04, 0.05, 38.25], [-6.48, 0.9, 35.89], [-5.03, 1.74, 33.54], [-5.09, 0.03, 31.17], [-7.89, 1.74, 40.67], [-7.93, 0.05, 38.25], [-9.37, 0.9, 35.89], [-7.93, 1.75, 33.55], [-8.0, 0.04, 31.21], [-6.4, 4.28, 40.67], [-6.44, 2.59, 38.25], [-7.87, 3.45, 35.89], [-6.43, 4.3, 33.57], [-6.48, 2.61, 31.2], [-10.79, 1.74, 40.67], [-10.82, 0.05, 38.25], [-12.26, 0.9, 35.89], [-10.82, 1.74, 33.53], [-10.87, 0.05, 31.17], [-9.29, 4.28, 40.67], [-9.33, 2.59, 38.25], [-10.76, 3.45, 35.89], [-9.33, 4.29, 33.56], [-9.38, 2.62, 31.17], [-13.68, 1.74, 40.67], [-13.72, 0.05, 38.25], [-0.7, 0.9, 35.89], [-13.71, 1.74, 33.55], [-13.77, 0.03, 31.17], [-12.18, 4.28, 40.67], [-12.22, 2.59, 38.25], [-13.65, 3.45, 35.89], [-12.21, 4.3, 33.55], [-12.27, 2.6, 31.18], [-2.11, 1.74, 40.67], [-2.15, 0.05, 38.25], [-3.59, 0.9, 35.89], [-2.14, 1.75, 33.53], [-2.2, 0.04, 31.19], [-0.62, 4.28, 40.67], [-0.66, 2.59, 38.25], [-2.09, 3.45, 35.89], [-0.65, 4.3, 33.57], [-0.7, 2.63, 31.17], [-3.51, 4.28, 40.67], [-3.55, 2.59, 38.25], [-4.98, 3.45, 35.89], [-3.54, 4.29, 33.53], [-3.6, 2.59, 31.16]], "largest_force_eV_per_A": 0.012}, "notes_on_the_results": {"known_limit": "Against measurements of liquid metals on crystals with a gap, this method's works of separation did worse than predicting no change. They are those of ideal, clean faces, and can be many times the measured ones, above all on diamond, SiC and nitrides. "}, "run_times": ["structure search with the learned potential PET-MAD and D3 (194 atoms): 327 s on 16 vCPUs (AMD EPYC).", "r²SCAN+rVV10 potentials and edges of a bulk crystal in our DFT code (12 atoms): 5 s on 16 vCPUs (AMD EPYC).", "HSE06 band edges of a bulk crystal in our DFT code (12 atoms): 7 s on 16 vCPUs (AMD EPYC).", "r²SCAN+rVV10 relaxation of a slab in our DFT code, 3 runs (50 to 194 atoms): 108 to 1,334 s each on 16 vCPUs (AMD EPYC).", "r²SCAN+rVV10 single point of a slab in our DFT code, 3 runs (50 to 194 atoms): 50 to 493 s each on 16 vCPUs (AMD EPYC)."]}